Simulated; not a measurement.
{"material": "P6/mmm LaGa₂(0001) on I-42d CuGaS₂(110)", "family": "metals on semiconductors and insulators", "design": {"substrate": "CuGaS2", "film": "LaGa2", "fit": 1}, "method": "One abrupt interface between two stoichiometric slabs in vacuum, at 0 K, with the film strained to the substrate. Indices are on the axes of each space group's standard setting. Each crystal was relaxed beforehand in r²SCAN+rVV10 in VASP. The learned potential PET-MAD ranked its faces and endings, and with D3 chose the arrangement, and but for magnetic metals and some other magnets set the film's thinning and inner displacements and each slab's far face, which DFT holds as they are. r²SCAN+rVV10 in our DFT code (PAW, 480 eV, dipole correction) relaxed up to 6 Å on each side of the interface, and the same atoms of each slab alone, for up to three pairs of endings. The values are those of the pair with the highest work of separation less the cost of its two cuts, which is the potential's less what the bare slabs gain in DFT. Band edges are those of the unstrained bulk crystals in HSE06, plus any spin–orbit shift from r²SCAN in VASP, lined up by the atoms' potentials in each slab's middle, and followed to the interface along any field there.", "check_against_measurements": {"summary": "The barriers were compared with published measurements on 249 pairs, whatever face was measured and with a pair's two barriers related by its measured gap, and were 0.45 eV off for electrons and 0.53 for holes (root mean square), with the largest misses on wide gaps. Their differences between two substrates under one metal beat predicting none, though for electrons only narrowly without the gaps of over 5 eV, but those between two metals on one substrate didn't: they were 0.44 eV off against 0.38, though 70% of those measured at 0.2 eV or more had the right sign. The works were compared with those of 62 pairs, mostly from liquid drops on ceramics or glass and then raised by 28% (the median by which the solid metals' calculated surface energies exceed their liquids' measured surface tensions), and were 0.76 J/m² too high on average, most of all on nitrides, SiC and diamond, and their differences were worse than predicting none (1.04 against 0.54 J/m²). The dipole is unchecked. Where two metals' barriers were calculated to differ by 0.65 eV or more, the measured difference was typically a third of that, so a ranking of metals is the calculation's, and may not hold in real contacts. The 25 electron barriers that were calculated at 0.6 eV or less, with 1.5 eV or more for holes, were 0.5 eV too low on average. About a fifth of the library was added after this comparison: most of its magnets, ordered alloys and semimetals, every crystal of over 24 atoms, and those with Pr, Nd or a noble gas. Eleven electron barriers with those metals, seven of them Cr's, were then 0.77 eV off, or 0.43 without Cr on BN, which was 2.2 eV too low. Three more were stopped unfinished.", "properties": {"electron barrier": {"bar": "missed, with an error in a change of substrate of 0.63 eV, against a bar of 0.40 and 1.31 for predicting no change", "least_change_taken_as_resolved": "0.65 eV"}, "hole barrier": {"bar": "missed, with an error in a change of substrate of 0.80 eV, against a bar of 0.40 and 1.71 for predicting no change", "least_change_taken_as_resolved": "0.8 eV"}}, "failed": {"a barrier's change between two metals on one substrate": "an error of 0.44 eV, against a bar of 0.40 and 0.38 for predicting no change", "work of separation": "an error in a change of 1.04 J/m², against a bar of 0.45 and 0.54 for predicting no change"}}, "known_limit": "Against measurements of liquid metals on crystals with a gap, this method's works of separation did worse than predicting no change. They are those of ideal, clean faces, and can be many times the measured ones, above all on diamond, SiC and nitrides. Our DFT code often warns that a k-mesh, which is shifted off Γ, lacks the crystal's symmetry. For 107 bulk crystals with that warning, the HSE06 gaps were within 0.1 eV of VASP's. Its effect on the slabs is untested.", "warnings": ["Nothing tests how far the two crystals would react in time, or whether this interface could be grown. Other faces, endings or oxygen contents can give very different values."], "caution": "Some of these results are doubtful; see the notes after them.", "substrate": {"formula": "CuGaS2", "space_group": "I-42d", "lattice_lengths_A": [5.306, 5.306, 10.462], "face": "(110)", "cells_in_the_ending": 1, "outer_planes_before_relaxing": "CuGaS₂, CuGaS₂ at 1.9 Å", "on_the_relaxed_bare_face": "each element's outermost atom lies at a depth of 0.0 Å for S, 0.8 Å for Cu and 0.8 Å for Ga", "hse06_gap_eV": 2.18, "r2scan_rvv10_gap_without_spin_orbit_coupling_eV": 1.28, "spin_orbit_coupling_included": true, "bare_ionisation_energy_eV": 6.03, "bare_electron_affinity_eV": 3.84}, "film": {"formula": "LaGa2", "space_group": "P6/mmm", "lattice_lengths_A": [4.283, 4.283, 4.457], "face": "(0001)", "cells_in_the_ending": 1, "outer_planes_before_relaxing": "La, Ga₂ at 2.2 Å", "on_the_relaxed_bare_face": "each element's outermost atom lies at a depth of 0.0 Å for La and 1.8 Å for Ga", "note": "The lattice lengths are the unstrained crystal's, and the bare levels the strained film's.", "bare_work_function_eV": 3.21}, "fit": "7 cells of LaGa₂(0001) on 3 of CuGaS₂(110), with [1-100] along [1-10], in 117.7 Å² and 207 atoms; the film is strained by +4.7% and +1.1% in the plane and −3.1% along its normal", "values": {"electron_barrier_eV": 0.84, "hole_barrier_eV": 1.35, "work_of_separation_J_per_m2": 2.15, "shortest_distance_across_A": 2.8, "interface_dipole_eV": -1.47}, "standard_errors": {}, "definitions": {"electron_barrier_eV": "The substrate's conduction edge less the Fermi level.", "hole_barrier_eV": "The Fermi level less the substrate's valence edge.", "work_of_separation_J_per_m2": "The energy to part the interface into two relaxed slabs, with the film still strained.", "shortest_distance_across_A": "The shortest distance between an atom of the substrate and one of the film.", "interface_dipole_eV": "How far joining raises the film's levels against the substrate's, from where a common vacuum level puts them."}, "search": ["the learned potential PET-MAD, with D3's dispersion, relaxed 32 placings of 2 pairs of endings, and has a work of separation of 2.14 J/m² for this one", "CuGaS₂ ends, before relaxing and in one cell of its face, in CuGaS₂, CuGaS₂ at 1.9 Å", "LaGa₂ ends, before relaxing and in one cell of its face, in La, Ga₂ at 2.2 Å"], "other_endings": ["in the same DFT with LaGa₂ ending in Ga₂, La at 2.2 Å, which ranks 1.24 J/m² behind: electron barrier 1.16 eV, hole barrier 1.03 eV, dipole −0.81 eV and work of separation 0.92 J/m², with a bare work function of 4.18 eV for LaGa₂ and Ga–S nearest across (its joined cell's furthest atom, of Ga, moved 0.64 Å)"], "bonding": "shortest distance across 2.80 Å (La–S, the film's atom first); contacts within 1.17 times their covalent radii and 0.7 Å of both atoms' shortest: La–S 14.4 per nm² at 2.80–3.54 Å, La–Cu 5.9 per nm² at 2.91–3.54 Å, La–Ga 6.8 per nm² at 2.92–3.43 Å", "structure": {"cell_A": [[4.373, 6.097, 0.0], [-14.939, 6.097, 0.0], [0.0, 0.0, 48.0]], "symbols": "S Cu Ga S S Cu Ga S S Cu Ga S S Cu Ga S S Cu Ga S S Cu Ga S S Cu Ga S S Cu Ga S S Cu Ga S S Cu Ga S S Cu Ga S S Cu Ga S S Cu Ga S S Cu Ga S S Cu Ga S S Cu Ga S S Cu Ga S S Cu Ga S S Cu Ga S S Cu Ga S S Cu Ga S S Cu Ga S S Cu Ga S S Cu Ga S S Cu Ga S S Cu Ga S S Cu Ga S S Cu Ga S S Cu Ga S S Cu Ga S S Cu Ga S S Cu Ga S S Cu Ga S S Cu Ga S S Cu Ga S S Cu Ga S Ga Ga La Ga Ga La Ga Ga La Ga Ga La Ga Ga La Ga Ga La Ga Ga La Ga Ga La Ga Ga La Ga Ga La Ga Ga La Ga Ga La Ga Ga La Ga Ga La Ga Ga La Ga Ga La Ga Ga La Ga Ga La Ga Ga La Ga Ga La Ga Ga La", "substrate_atoms": 144, "positions_from_the_learned_potential_A": [[-9.55, 11.5, 7.7], [-9.87, 9.33, 8.23], [-5.57, 6.47, 8.22], [-5.25, 8.43, 7.38], [-8.41, 8.38, 9.61], [-6.15, 8.97, 9.4], [-2.13, 6.09, 9.57], [-10.68, 5.25, 9.58], [-5.24, 8.38, 11.44], [-5.29, 6.09, 11.44], [-9.52, 9.16, 11.45], [-9.52, 11.44, 11.46], [-10.66, 5.34, 13.33], [-8.5, 6.1, 13.33], [-6.32, 9.15, 13.33], [-8.47, 8.38, 13.33], [-9.5, 11.43, 15.2], [-9.53, 9.15, 15.21], [-5.28, 6.1, 15.21], [-5.25, 8.39, 15.21], [-8.47, 8.39, 17.08], [-6.32, 9.15, 17.08], [-8.5, 6.1, 17.08], [-10.66, 5.33, 17.08], [-5.25, 8.38, 18.95], [-5.28, 6.1, 18.96], [-9.53, 9.15, 18.96], [-9.5, 11.43, 18.96], [-10.66, 5.34, 20.83], [-8.5, 6.1, 20.83], [-6.32, 9.15, 20.83], [-8.47, 8.38, 20.83], [-9.5, 11.43, 22.71], [-3.1, 9.15, 22.71], [-5.28, 6.1, 22.71], [-5.25, 8.39, 22.71], [-8.47, 8.44, 24.65], [-6.27, 9.09, 24.65], [-8.51, 6.17, 24.52], [-10.62, 5.29, 24.55], [-5.21, 8.68, 26.67], [-5.12, 6.39, 26.48], [-7.41, 3.07, 26.32], [-9.6, 11.36, 26.43], [-11.3, 4.93, 28.49], [-8.03, 6.15, 28.17], [-9.03, 4.08, 28.74], [-8.76, 8.24, 28.53], [-1.05, 5.41, 7.7], [-1.37, 3.24, 8.23], [-12.01, 6.47, 8.22], [-11.69, 8.43, 7.38], [0.09, 2.28, 9.61], [-12.59, 8.97, 9.4], [-8.56, 6.09, 9.57], [2.2, 5.25, 9.58], [-11.68, 8.38, 11.44], [-11.73, 6.09, 11.44], [-1.01, 3.06, 11.45], [-1.02, 5.35, 11.46], [2.22, 5.34, 13.33], [0.0, 0.0, 13.33], [2.19, 3.05, 13.33], [0.03, 2.29, 13.33], [-1.0, 5.33, 15.2], [-1.03, 3.05, 15.21], [-11.72, 6.1, 15.21], [-11.69, 8.39, 15.21], [0.03, 2.29, 17.08], [2.19, 3.05, 17.08], [0.0, 0.0, 17.08], [2.22, 5.33, 17.08], [-11.69, 8.38, 18.95], [-11.72, 6.1, 18.96], [-1.03, 3.05, 18.96], [-1.0, 5.34, 18.96], [2.22, 5.34, 20.83], [0.0, 0.0, 20.83], [2.19, 3.05, 20.83], [0.03, 2.29, 20.83], [-1.0, 5.33, 22.71], [-9.53, 9.15, 22.71], [-11.72, 6.1, 22.71], [-11.69, 8.39, 22.71], [0.01, 2.27, 24.6], [-12.77, 9.12, 24.59], [4.3, 6.07, 24.55], [2.15, 5.31, 24.66], [-11.81, 8.26, 26.49], [-11.75, 5.97, 26.37], [-9.69, 9.0, 26.53], [-0.96, 5.35, 26.44], [2.53, 5.18, 28.63], [0.01, 0.42, 28.15], [-12.49, 7.09, 28.56], [-0.6, 2.62, 28.51], [-7.49, 5.41, 7.7], [-7.81, 3.24, 8.23], [0.86, 6.47, 8.22], [-3.19, 2.34, 7.38], [-1.98, 8.38, 9.61], [-4.08, 2.87, 9.4], [4.31, 6.09, 9.57], [-4.24, 5.25, 9.58], [-3.17, 2.29, 11.44], [1.14, 6.09, 11.44], [-7.45, 3.06, 11.45], [-7.46, 5.35, 11.46], [-4.22, 5.34, 13.33], [-2.06, 6.1, 13.33], [-4.25, 3.05, 13.33], [-2.04, 8.38, 13.33], [-7.44, 5.33, 15.2], [-3.1, 9.15, 15.21], [1.15, 6.1, 15.21], [-3.19, 2.29, 15.21], [-2.03, 8.39, 17.08], [-4.25, 3.05, 17.08], [-2.06, 6.1, 17.08], [-4.22, 5.33, 17.08], [-3.19, 2.29, 18.95], [1.15, 6.1, 18.96], [-3.1, 9.15, 18.96], [-7.44, 5.34, 18.96], [-4.22, 5.34, 20.83], [-2.06, 6.1, 20.83], [-4.25, 3.05, 20.83], [-2.04, 8.38, 20.83], [-7.44, 5.33, 22.71], [-1.03, 3.05, 22.71], [1.15, 6.1, 22.71], [-3.19, 2.29, 22.71], [-1.99, 8.4, 24.49], [-4.26, 3.14, 24.51], [-2.02, 6.13, 24.55], [-4.19, 5.4, 24.62], [-3.29, 2.25, 26.36], [1.42, 6.1, 26.81], [-1.18, 3.06, 26.37], [-7.23, 5.39, 26.24], [-4.61, 5.67, 28.65], [-2.72, 6.17, 27.53], [-3.99, 3.07, 28.45], [-1.94, 8.29, 28.15], [-12.5, 6.73, 40.62], [-0.11, 0.93, 40.62], [-9.58, 10.81, 38.87], [-12.5, 6.74, 36.74], [-0.11, 0.94, 36.74], [-9.57, 10.81, 34.62], [-12.5, 6.74, 32.63], [-0.05, 0.92, 32.29], [-9.41, 10.67, 30.2], [-1.2, 3.25, 40.62], [-3.75, 3.54, 40.62], [-2.65, 1.23, 38.87], [-1.2, 3.26, 36.74], [-3.75, 3.55, 36.74], [-2.66, 1.24, 34.62], [-1.17, 3.26, 32.63], [-3.76, 3.55, 32.49], [-2.45, 1.22, 30.33], [2.81, 4.99, 40.62], [0.26, 5.29, 40.62], [1.35, 2.97, 38.87], [2.8, 5.0, 36.74], [0.26, 5.29, 36.74], [1.36, 2.96, 34.62], [2.83, 5.03, 32.77], [0.27, 5.33, 32.3], [1.42, 3.14, 30.37], [-4.85, 5.86, 40.62], [-7.39, 6.16, 40.62], [-6.3, 3.84, 38.87], [-4.85, 5.87, 36.74], [-7.39, 6.16, 36.74], [-6.32, 3.81, 34.62], [-4.85, 5.87, 32.69], [-7.39, 6.17, 32.38], [-6.35, 3.91, 30.41], [-0.84, 7.6, 40.62], [-3.39, 7.9, 40.62], [-2.29, 5.58, 38.87], [-0.84, 7.61, 36.74], [-3.39, 7.9, 36.74], [-2.27, 5.6, 34.63], [-0.86, 7.61, 32.48], [-3.45, 7.88, 32.21], [-2.36, 5.53, 30.45], [-8.49, 8.48, 40.62], [-11.04, 8.77, 40.62], [-9.94, 6.45, 38.87], [-8.49, 8.48, 36.74], [-11.04, 8.78, 36.74], [-9.95, 6.45, 34.64], [-8.49, 8.49, 32.65], [-11.02, 8.83, 32.33], [-9.98, 6.48, 30.53], [-8.85, 4.12, 40.62], [-7.03, 10.51, 40.62], [-5.93, 8.2, 38.87], [-8.86, 4.13, 36.74], [-7.03, 10.52, 36.74], [-5.94, 8.19, 34.61], [-8.89, 4.09, 32.6], [-7.04, 10.47, 32.42], [-6.15, 7.98, 30.08]], "relaxed_positions_A": [[-9.55, 11.5, 7.7], [-9.87, 9.33, 8.23], [-5.57, 6.47, 8.22], [-5.25, 8.43, 7.38], [-8.41, 8.38, 9.61], [-6.15, 8.97, 9.4], [-2.13, 6.09, 9.57], [-10.68, 5.25, 9.58], [-5.24, 8.38, 11.44], [-5.29, 6.09, 11.44], [-9.52, 9.16, 11.45], [-9.52, 11.44, 11.46], [-10.66, 5.34, 13.33], [-8.5, 6.1, 13.33], [-6.32, 9.15, 13.33], [-8.47, 8.38, 13.33], [-9.5, 11.43, 15.2], [-9.53, 9.15, 15.21], [-5.28, 6.1, 15.21], [-5.25, 8.39, 15.21], [-8.47, 8.39, 17.08], [-6.32, 9.15, 17.08], [-8.5, 6.1, 17.08], [-10.66, 5.33, 17.08], [-5.25, 8.38, 18.95], [-5.28, 6.1, 18.96], [-9.53, 9.15, 18.96], [-9.5, 11.43, 18.96], [-10.66, 5.34, 20.83], [-8.5, 6.1, 20.83], [-6.32, 9.15, 20.83], [-8.47, 8.38, 20.83], [-9.5, 11.43, 22.71], [-3.1, 9.15, 22.71], [-5.28, 6.1, 22.71], [-5.25, 8.39, 22.71], [-8.45, 8.39, 24.58], [-6.27, 9.09, 24.67], [-8.53, 6.14, 24.52], [-10.64, 5.28, 24.55], [-5.3, 8.59, 26.68], [-5.2, 6.31, 26.47], [-7.53, 3.03, 26.31], [-9.56, 11.28, 26.46], [-11.27, 5.03, 28.52], [-7.98, 6.08, 28.2], [-9.02, 4.1, 28.92], [-8.68, 8.22, 28.42], [-1.05, 5.41, 7.7], [-1.37, 3.24, 8.23], [-12.01, 6.47, 8.22], [-11.69, 8.43, 7.38], [0.09, 2.28, 9.61], [-12.59, 8.97, 9.4], [-8.56, 6.09, 9.57], [2.2, 5.25, 9.58], [-11.68, 8.38, 11.44], [-11.73, 6.09, 11.44], [-1.01, 3.06, 11.45], [-1.02, 5.35, 11.46], [2.22, 5.34, 13.33], [0.0, 0.0, 13.33], [2.19, 3.05, 13.33], [0.03, 2.29, 13.33], [-1.0, 5.33, 15.2], [-1.03, 3.05, 15.21], [-11.72, 6.1, 15.21], [-11.69, 8.39, 15.21], [0.03, 2.29, 17.08], [2.19, 3.05, 17.08], [0.0, 0.0, 17.08], [2.22, 5.33, 17.08], [-11.69, 8.38, 18.95], [-11.72, 6.1, 18.96], [-1.03, 3.05, 18.96], [-1.0, 5.34, 18.96], [2.22, 5.34, 20.83], [0.0, 0.0, 20.83], [2.19, 3.05, 20.83], [0.03, 2.29, 20.83], [-1.0, 5.33, 22.71], [-9.53, 9.15, 22.71], [-11.72, 6.1, 22.71], [-11.69, 8.39, 22.71], [-0.02, 2.25, 24.69], [-12.83, 9.13, 24.57], [4.34, 6.03, 24.62], [2.17, 5.32, 24.65], [-11.79, 8.26, 26.43], [-11.76, 5.97, 26.4], [-9.66, 8.98, 26.45], [-0.94, 5.39, 26.41], [2.69, 5.37, 28.66], [0.1, 0.91, 28.67], [-12.33, 7.31, 28.59], [-0.92, 3.05, 28.78], [-7.49, 5.41, 7.7], [-7.81, 3.24, 8.23], [0.86, 6.47, 8.22], [-3.19, 2.34, 7.38], [-1.98, 8.38, 9.61], [-4.08, 2.87, 9.4], [4.31, 6.09, 9.57], [-4.24, 5.25, 9.58], [-3.17, 2.29, 11.44], [1.14, 6.09, 11.44], [-7.45, 3.06, 11.45], [-7.46, 5.35, 11.46], [-4.22, 5.34, 13.33], [-2.06, 6.1, 13.33], [-4.25, 3.05, 13.33], [-2.04, 8.38, 13.33], [-7.44, 5.33, 15.2], [-3.1, 9.15, 15.21], [1.15, 6.1, 15.21], [-3.19, 2.29, 15.21], [-2.03, 8.39, 17.08], [-4.25, 3.05, 17.08], [-2.06, 6.1, 17.08], [-4.22, 5.33, 17.08], [-3.19, 2.29, 18.95], [1.15, 6.1, 18.96], [-3.1, 9.15, 18.96], [-7.44, 5.34, 18.96], [-4.22, 5.34, 20.83], [-2.06, 6.1, 20.83], [-4.25, 3.05, 20.83], [-2.04, 8.38, 20.83], [-7.44, 5.33, 22.71], [-1.03, 3.05, 22.71], [1.15, 6.1, 22.71], [-3.19, 2.29, 22.71], [-2.01, 8.41, 24.5], [-4.27, 3.13, 24.52], [-2.02, 6.15, 24.54], [-4.18, 5.39, 24.61], [-3.3, 2.25, 26.37], [1.46, 6.1, 26.83], [-1.22, 3.11, 26.48], [-7.29, 5.33, 26.23], [-4.58, 5.48, 28.56], [-2.75, 6.16, 27.48], [-4.11, 2.89, 28.45], [-2.08, 8.27, 28.14], [-12.49, 6.73, 40.74], [-0.1, 0.93, 40.73], [-9.57, 10.8, 38.98], [-12.49, 6.74, 36.85], [-0.1, 0.93, 36.85], [-9.55, 10.81, 34.7], [-12.47, 6.75, 32.64], [-0.03, 0.93, 32.31], [-9.52, 10.66, 29.94], [-1.2, 3.24, 40.74], [-3.74, 3.54, 40.73], [-2.65, 1.22, 38.98], [-1.2, 3.25, 36.85], [-3.74, 3.54, 36.85], [-2.66, 1.22, 34.73], [-1.17, 3.25, 32.75], [-3.74, 3.55, 32.45], [-2.54, 1.23, 30.48], [2.81, 4.99, 40.74], [0.26, 5.28, 40.73], [1.36, 2.96, 38.98], [2.81, 4.99, 36.85], [0.27, 5.29, 36.85], [1.37, 2.95, 34.7], [2.84, 5.04, 32.82], [0.26, 5.33, 32.4], [1.42, 3.2, 30.37], [-4.84, 5.86, 40.74], [-7.39, 6.15, 40.73], [-6.29, 3.84, 38.98], [-4.84, 5.86, 36.85], [-7.39, 6.16, 36.85], [-6.33, 3.82, 34.7], [-4.82, 5.85, 32.73], [-7.38, 6.17, 32.48], [-6.34, 3.88, 30.43], [-0.83, 7.6, 40.74], [-3.38, 7.9, 40.73], [-2.28, 5.58, 38.98], [-0.83, 7.61, 36.85], [-3.38, 7.9, 36.85], [-2.3, 5.57, 34.72], [-0.87, 7.61, 32.71], [-3.41, 7.84, 32.25], [-2.25, 5.42, 30.39], [-8.48, 8.47, 40.74], [-11.03, 8.77, 40.73], [-9.94, 6.45, 38.98], [-8.48, 8.48, 36.85], [-11.03, 8.77, 36.85], [-9.94, 6.46, 34.71], [-8.47, 8.52, 32.63], [-11.0, 8.86, 32.42], [-9.93, 6.59, 30.51], [-8.85, 4.12, 40.74], [-7.02, 10.51, 40.73], [-5.93, 8.19, 38.98], [-8.85, 4.12, 36.85], [-7.02, 10.51, 36.85], [-5.94, 8.19, 34.67], [-8.89, 4.08, 32.54], [-7.04, 10.53, 32.53], [-6.02, 7.81, 29.94]], "largest_force_eV_per_A": 0.05}, "notes_on_the_results": {"warnings": ["The joined cell has rearranged, moving an atom of Ga in CuGaS₂ by 2.1 Å, and another search could end elsewhere."]}, "run_times": ["structure search with the learned potential PET-MAD and D3 (207 atoms): 719 s on 16 vCPUs (AMD EPYC).", "r²SCAN+rVV10 potentials and edges of a bulk crystal in our DFT code (8 atoms): 7 s on 16 vCPUs (AMD EPYC).", "HSE06 band edges of a bulk crystal in our DFT code (8 atoms): 11 s on 16 vCPUs (AMD EPYC).", "r²SCAN+rVV10 relaxation of a slab in our DFT code, 2 runs (144 to 207 atoms): 243 to 1,371 s each on 16 vCPUs (AMD EPYC).", "r²SCAN+rVV10 single point of a slab in our DFT code (207 atoms): 500 s on 60 vCPUs (AMD EPYC).", "r²SCAN+rVV10 single point of a slab in our DFT code (144 atoms): 325 s on 16 vCPUs (Intel Xeon).", "r²SCAN+rVV10 relaxation of a slab in our DFT code, 4 runs (63 to 207 atoms): 244 to 10,641 s each on 16 vCPUs (AMD EPYC, Intel Xeon).", "r²SCAN+rVV10 single point of a slab in our DFT code, 2 runs (63 atoms): 184 to 391 s each on 16 vCPUs (AMD EPYC).", "r²SCAN+rVV10 single point of a slab in our DFT code (207 atoms): 2,883 s on 60 vCPUs (Intel Xeon)."]}